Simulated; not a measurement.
{"property": "nucleation of a metal on a surface: a small cluster, flat against heaped", "metal": "Au", "atoms": 6, "substrate": "bare cubic TaN(100), distorted", "series": ["Au clusters on bare cubic TaN(100), distorted, by the number of atoms", "Clusters of 6 atoms on bare cubic TaN(100), distorted, by the metal", "Clusters of 6 Au atoms, by the substrate"], "slab": "The slab was cut from the bulk crystal, with 3 atomic layers. The lowest is held at the bulk's places. Its cell has 96 atoms. Real cubic TaN has vacancies. This perfect, thin slab distorts, which in r²SCAN+rVV10 lifts one top N in four and lowers the energy by about 0.17 eV for each top Ta. That pattern is this cell's, not a measured one, and another functional or an adsorbate can change it. ", "method": "Plane-wave PAW DFT, with a dipole correction, a 3×3 k-mesh and 0.15 eV of Gaussian smearing, from which the energies are extrapolated to none. PBEsol (cutoff 510 eV) chose the structures. r²SCAN+rVV10 (510 eV) and RPBE (510 eV) relaxed those again wherever they give a value, with no wider search. All are on r²SCAN+rVV10's lattice. In the DFT code each final energy had a search for lower electronic states with collinear spins, which doesn't try every magnetic order. There is no spin–orbit, zero-point or thermal term, and no vibrations were calculated. The free atom is in each method's lowest state, which needn't be the real atom's.", "search": "The learned potentials PET-MAD-S v1.6.0 and PET-OMat-S v1.0.0 (with D3) and a third one relaxed 510 random, grown and altered starts, and any that split or came within 4.3 Å of its periodic image was dropped. PBEsol at 450 eV on a 2×2 k-mesh shifted off Γ began to relax 24 of their low structures, and went on with 8, of which 2 had the full settings. A potential also chose some of the relaxations' steps, but every structure here ends on DFT's own forces (at most 0.06 eV/Å, or 0.08 in the other relaxed methods).", "definitions": "A cluster is heaped if an atom sits on top of others, or stands over 1.2 Å above one and clearly further from the slab, so an upright one counts. Any other is called flat, and can be tilted, puckered or even three-dimensional. Either may be a saddle. One under which a bond of the slab has parted counts apart, as reacted. Reactions, alloying and defects weren't searched for. But for their difference, the energies are of the lower of flat and heaped, and a positive binding is a gain.", "known_errors": "This method missed our own marks against measurements. In r²SCAN+rVV10, dimers' binding on metals had a median error of 47% (0.09 eV; always guessing the measured median gives 34%), too strong in 6 of 14, with the right sign in 10 of 11 changes over 0.1 eV. Lone atoms' binding, nearly all on metals, had a median error of 26% (0.53 eV; always guessing the measured median gives 15%), too strong in 21 of 26, with the right sign in 48 of 62 changes over 0.1 eV. Whether the flat cluster of six is the lower gave the observed wetting in 50 of 59 pairs, and wrongly said 'wets' in 9 and 'does not wet' in 0, while guessing that metals alone are wetted gets 50. No nitride, silica or passivated face was among these. A search of twice the effort from another seed, on 25 random pairs of this sort, ended over 0.1 eV lower for 8 of 129 structures and as much higher for 1 (by at most 1.2 eV, or 11% of that one's binding against free atoms). It found 6 forms that the first hadn't, and missed 3. With a denser mesh (and a metal one layer thicker) or a wider sheet, the binding per atom of 12 clusters of four against free atoms moved by at most 0.09 eV (2%). Heaped less flat moved by at most 0.11 eV (10% of its mean size), but for one case whose new search missed the lowest heap, by 2.0 eV.", "doubts": ["Some of these results are doubtful; see the notes after them."], "energies_eV": {"binding per atom, against lone adatoms": {"PBEsol": 0.34}, "binding of the last atom, against a lone adatom": {"PBEsol": 0.39, "RPBE": 0.1}, "energy per atom over the bulk metal": {"PBEsol": 0.32}, "binding per atom, against free atoms": {"PBEsol": 3.41, "RPBE": 2.56}}, "agreement_on_the_sign": {"binding per atom, against lone adatoms": "all 3 methods agree"}, "changes_of_form": ["In RPBE the heaped cluster reacted with the surface."], "structures_in_PBEsol": {"surface_cell_ang": [[12.41, 0.0], [0.0, 12.41]], "flat": {"shape": "planar", "raised_atoms": 0, "distances_between_neighbours_ang": [2.77, 2.77, 2.81, 2.82, 2.89, 2.9, 2.9, 2.9], "each_atom's_nearest_in_the_slab_ang": ["Ta 2.80, Ta 2.91, N 3.12, N 3.18", "Ta 2.77, Ta 2.79, N 2.99, N 3.09", "Ta 2.75, Ta 2.79, N 2.98, N 3.14", "Ta 2.61", "Ta 2.61", "Ta 2.70, Ta 2.78, N 3.00, N 3.00"], "heights_over_the_clean_slab's_highest_atom_but_H_ang": [2.31, 2.23, 2.22, 2.28, 2.26, 2.2], "largest_move_of_a_slab_atom_but_H_ang": 0.84, "bader_charge_e": -2.46, "atoms'_Hirshfeld_moments_muB": [0.0, 0.0, 0.0, 0.0, 0.0, 0.0], "moment_of_the_cell_muB": 0.0, "work_function_eV": 4.2, "binding_within_the_cluster_lifted_off_and_frozen_eV": 11.54, "binding_of_that_frozen_cluster_to_the_slab_eV": 8.9, "distance_to_its_periodic_image_ang": 7.0, "atoms_from_its_middle_ang": ["Au -0.02 1.16 0.06", "Au -2.02 -0.95 -0.02", "Au 2.04 -0.88 -0.03", "Au -2.72 1.78 0.03", "Au 2.66 1.87 0.01", "Au 0.06 -2.98 -0.05"], "nearest_slab_atoms_ang": ["Ta 3.23 2.13 -2.52", "Ta -3.06 2.16 -2.53", "Ta 0.02 -1.00 -1.89", "Ta 0.00 -4.18 -2.56", "Ta 3.18 -1.10 -2.57", "Ta -3.09 -1.10 -2.59", "Ta -0.01 2.06 -2.59", "N 1.59 0.54 -2.61", "N -1.53 0.50 -2.59", "N 1.63 -2.65 -2.58", "N -1.55 -2.63 -2.57", "N 1.60 3.67 -2.51", "N -1.49 3.68 -2.35", "N -4.64 0.52 -2.46"]}, "heaped": {"shape": "three-dimensional", "raised_atoms": 1, "distances_between_neighbours_ang": [2.76, 2.77, 2.77, 2.77, 2.84, 2.88, 2.97, 2.99, 2.99, 3.03], "each_atom's_nearest_in_the_slab_ang": ["Ta 2.73, Ta 2.75, N 3.00, N 3.05", "Ta 2.71, Ta 2.82, N 3.05, N 3.11", "Ta 3.59", "Ta 2.73, Ta 2.75, N 2.99, N 3.06", "Ta 2.70, Ta 2.83, N 3.06, N 3.10", "Ta 2.60"], "heights_over_the_clean_slab's_highest_atom_but_H_ang": [2.21, 2.22, 4.0, 2.21, 2.24, 2.3], "largest_move_of_a_slab_atom_but_H_ang": 0.87, "bader_charge_e": -2.34, "atoms'_Hirshfeld_moments_muB": [0.0, 0.0, 0.0, 0.0, 0.0, 0.0], "moment_of_the_cell_muB": 0.0, "work_function_eV": 4.29, "binding_within_the_cluster_lifted_off_and_frozen_eV": 11.02, "binding_of_that_frozen_cluster_to_the_slab_eV": 9.04, "distance_to_its_periodic_image_ang": 7.9, "atoms_from_its_middle_ang": ["Au -2.58 -0.47 -0.32", "Au 1.65 -0.45 -0.31", "Au -0.48 -0.48 1.47", "Au -0.43 -2.59 -0.32", "Au -0.46 1.64 -0.29", "Au 2.29 2.35 -0.23"], "nearest_slab_atoms_ang": ["Ta 2.68 2.66 -2.79", "Ta -0.57 2.58 -2.83", "Ta 2.63 -0.58 -2.83", "Ta -0.55 -3.67 -2.82", "Ta -3.63 -0.56 -2.83", "Ta -0.50 -0.51 -2.12", "N 1.07 -2.12 -2.86", "N -2.10 1.05 -2.86", "N 1.06 1.06 -2.89", "N -2.09 -2.11 -2.84", "N 4.17 1.03 -2.66", "N 1.05 4.18 -2.77"]}}, "lone_adatom": {"binding_against_the_free_atom_eV": {"PBEsol": 3.07, "RPBE": 2.34}, "in_PBEsol": {"each_atom's_nearest_in_the_slab_ang": ["Ta 2.79, Ta 2.80, N 2.87, N 2.89"], "heights_over_the_clean_slab's_highest_atom_but_H_ang": [2.07], "largest_move_of_a_slab_atom_but_H_ang": 0.22, "bader_charge_e": -0.53, "atoms'_Hirshfeld_moments_muB": [0.0], "moment_of_the_cell_muB": 0.0, "work_function_eV": 3.63}}, "free_atom's_unpaired_electrons": {"PBEsol": 1.0, "RPBE": 1.0}, "bulk_metal_cohesive_energy_eV": {"PBEsol": 3.73, "RPBE": 2.46}, "clean_slab_in_PBEsol": {"work_function_eV": 3.39}, "other_runs": "Those of the lone adatom, the clean slab and the other references are in this pair's record of two atoms, and each smaller cluster's in its own.", "notes_on_the_results": {"doubts": ["With 4 and 5 Au a learned potential gave a lower structure that came too near its periodic image, such as an endless chain, so a larger cell may hold a lower and longer shape.", "The clean slab is magnetic in r²SCAN+rVV10, which may be an artefact, and the energies there include whatever of that magnetism the metal quenches."]}, "run_times": ["relaxations with a learned potential, and not DFT, 5 runs (102 atoms): 1 to 20 s each on one shared H100.", "search for a cluster's structures on the learned potential PET-MAD-S v1.6.0 (102 atoms): 628 s on 8 vCPUs (AMD EPYC).", "search for a cluster's structures on the learned potential PET-OMat-S v1.0.0 (102 atoms): 619 s on 8 vCPUs (AMD EPYC).", "PBEsol points of a first look at a cluster, in the DFT code, 10 runs (102 atoms): 103 to 211 s each on 8 vCPUs (AMD EPYC).", "PBEsol points of a first look at a cluster (first steps chosen on PET-MAD-S v1.6.0, corrected to them), in the DFT code, 8 runs (102 atoms): 190 to 307 s each on 8 vCPUs (AMD EPYC).", "PBEsol points of a first look at a cluster (first steps chosen on PET-OMat-S v1.0.0, corrected to them), in the DFT code, 6 runs (102 atoms): 177 to 244 s each on 8 vCPUs (AMD EPYC).", "PBEsol points that relax a cluster (first steps chosen on PET-OMat-S v1.0.0, corrected to them), in the DFT code, 3 runs (102 atoms): 270 to 290 s each on 8 vCPUs (AMD EPYC).", "PBEsol points that relax a cluster (first steps chosen on PET-MAD-S v1.6.0, corrected to them), in the DFT code, 3 runs (102 atoms): 454 to 487 s each on 8 vCPUs (AMD EPYC).", "PBEsol points that relax a cluster, in the DFT code (102 atoms): 252 s on 8 vCPUs (AMD EPYC).", "PBEsol points that relax a cluster, with the search for lower states (first steps chosen on PET-OMat-S v1.0.0, corrected to them), in the DFT code, 2 runs (102 atoms): 804 to 884 s each on 32 vCPUs (AMD EPYC, Intel Xeon).", "r²SCAN+rVV10 points that relax a cluster, with the search for lower states (first steps chosen on PET-OMat-S v1.0.0, corrected to them), in the DFT code, 2 runs (102 atoms): 3,728 to 4,630 s each on 32 vCPUs (AMD EPYC).", "RPBE points that relax a cluster, with the search for lower states (first steps chosen on PET-OMat-S v1.0.0, corrected to them), in the DFT code, 2 runs (102 atoms): 2,009 to 2,487 s each on 32 vCPUs (AMD EPYC).", "PBEsol single points of a cluster lifted off its slab, with the search for lower states, in the DFT code, 2 runs (6 atoms): 25 to 34 s each on 8 vCPUs (AMD EPYC, Intel Xeon)."]}